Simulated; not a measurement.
{"formula": "At4Cl", "space_group": "P1", "property": "orbital make-up of the electronic states", "method": {"name": "r²SCAN+rVV10, with Löwdin's projections of the states", "program": "our DFT code", "known_error": "In our tests on 61 crystals, our DFT code and VASP agreed within 0.05 eV on a centre and 1 point on a share nine times in ten, but another choice of orbitals often changes a share by 10 to 60% of itself, and typically moves a centre by 0.1 eV, or by 0.3 for an early metal's d and 0.7 for a metal's p."}, "notes": ["Our DFT code projects the states on free atoms' orbitals, made orthogonal by Löwdin's method, and our own script averages over energy, so counts and shares are approximate.", "A shell's centre is the mean energy of the middle 80% of its filled states, over all its element's atoms, and its marks are the means around their 10% and 90% points. Its count includes its share of the bonds, so a formally empty shell has one too.", "Energies are from the valence-band top, and states are counted down to −17 eV. A shell may have gaps between its marks, so its centre is a mean and needn't be a level. Weight in a distant band can pull a mark far out, and the centre too.", "The shares of the highest filled and the lowest empty state are means over any states that are degenerate with them. Those within 0.3 eV can differ, since a flatter band nearby can outweigh that state.", "The rest of the states lies in shells that aren't named, such as most elements' outer s, or in no orbital, as between the atoms.", "These states are calculated without spin–orbit coupling, which would split At 6p, and could mix or swap the make-up of the band edges.", "The remaining notes are on the crystal's structure and ground state.", "Nearly all the compounds of At from which the hull is built are copies of like elements' compounds, so a missing competing phase is likelier than usual.", "Spin–orbit coupling, left out unless a result names it, is strong in At. In our r²SCAN tests it raised four astatides' formation energies by 0.2 eV per At atom, lowered KAtF₄'s by as much, and narrowed the astatides' gaps by up to 0.9 eV.", "The ground state's two gaps alone don't show whether spin–orbit coupling has inverted the bands.", "The gap in r²SCAN+rVV10 is typically 20 to 30% too narrow, by our tests.", "With spin–orbit coupling a gap in r²SCAN+rVV10 is usually too narrow, unless the bands are inverted, so it needn't be nearer the real one than the gap without."], "caution": "The crystal's structure or ground state is in some doubt; see the notes after the results.", "structure": {"cell": {"a": 6.224, "b": 7.375, "c": 10.774, "alpha": 82.33, "beta": 88.28, "gamma": 88.9}, "sites": [["At", "1a", 0, 0, 0], ["At", "1a", -0.0075, 0.466, 0.8632], ["At", "1a", 0.047, 0.8616, 0.7353], ["At", "1a", 0.1546, 0.2365, 0.5482], ["At", "1a", 0.21, 0.5345, 0.2183], ["At", "1a", 0.4126, 0.7889, 0.3834], ["At", "1a", 0.5937, 0.513, 0.0416], ["At", "1a", 0.7801, 0.4863, 0.4802], ["Cl", "1a", 0.5877, 0.9936, 0.5324], ["Cl", "1a", 0.949, 0.0775, 0.2236]], "relaxed_in": "r²SCAN+rVV10", "starting_structure": "a guess, made by putting other elements into another crystal's structure, with its cell estimated from like compounds, by learned potentials and a fit to DFT's volumes"}, "values": {"filled_shells": {"At 6p": {"electrons_per_atom": 4.9, "centre_eV": -2.02, "lower_mark_eV": -4.4, "upper_mark_eV": -0.4}, "Cl 3p": {"electrons_per_atom": 5.4, "centre_eV": -2.32, "lower_mark_eV": -4.5, "upper_mark_eV": -0.8}}, "shares_within_0.3_eV_of_the_valence_band_top_percent": {"At 6p": 91, "Cl 3p": 8, "the rest": 1}, "shares_within_0.3_eV_of_the_conduction_band_bottom_percent": {"At 6p": 95, "Cl 3p": 2, "the rest": 3}, "shares_of_the_highest_filled_state_percent": {"At 6p": 92, "Cl 3p": 7, "the rest": 1}, "shares_of_the_lowest_empty_state_percent": {"At 6p": 95, "Cl 3p": 2, "the rest": 4}}, "ground_state": {"method": "r²SCAN+rVV10", "program": "our DFT code", "energy_above_hull_meV_per_atom": 62, "magnetic_order": "none"}, "notes_on_the_results": {"notes": ["The remaining notes are on the crystal's structure and ground state.", "The crystal's relaxation moved far from the starting structure."]}, "run_times": {"this_property": ["Our DFT code, r²SCAN+rVV10 single point with density of states (10 atoms, 48 k-points, 432-point k-mesh for the density of states): 4.2 min on 16 vCPUs (Intel Xeon)."]}}